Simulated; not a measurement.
{"formula": "K2HgBr4", "space_group": "Pbam", "property": "band gap", "method": {"name": "HSE06, without phonons or spin–orbit coupling, but for the values that name the coupling", "program": "dft", "known_error": "In our tests on 150 semiconductors to which it gave 1 to 4 eV, HSE06 missed the measured gap by 0.3 eV on average, and was up to about 1 eV too narrow in ionic ones."}, "notes": ["The change that spin–orbit coupling makes to the gap is from HSE06 made self-consistent with it.", "Coordinates of k are in the reciprocal axes of the conventional cell."], "structure": {"cell": {"a": 8.118, "b": 12.317, "c": 4.579}, "sites": [["K", "4g", 0.0932, 0.3213, 0], ["Hg", "2b", 0, 0, 0.5], ["Br", "4g", 0.2298, 0.0604, 0], ["Br", "4h", 0.1211, 0.8049, 0.5]], "relaxed_in": "r²SCAN+rVV10", "starting_structure": "a guess, made by putting other elements into another crystal's structure, and relaxing or resizing it with learned potentials"}, "values": {"band_gap_eV": 2.91, "gap_type": "indirect", "valence_top_at": "zone-boundary point k = (0, 0, 0.5)", "conduction_bottom_at": "Γ", "least_direct_gap_eV": 3.17, "least_direct_gap_at": "Γ", "band_gap_with_spin_orbit_eV": 2.87, "least_direct_gap_with_spin_orbit_eV": 3.1}, "ground_state": {"method": "r²SCAN+rVV10", "program": "dft", "energy_above_hull_meV_per_atom": 11, "band_gap_eV": 2.23, "band_gap_with_spin_orbit_eV": 2.19, "magnetic_order": "none"}, "run_times": {"this_property": ["HSE06 single point with band energies (14 atoms, 30 k-points, bands at 7 k-points): 20 s on 32 vCPUs (Intel Xeon).", "HSE06 single point (14 atoms, 8 k-points): 7 s on 16 vCPUs (AMD EPYC).", "HSE06+SOC single point (14 atoms, 8 k-points): 55 s on 16 vCPUs (Intel Xeon).", "Together these used 27 vCPU-minutes."]}}